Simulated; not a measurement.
{"material": "Pm-3m SrTiO₃(100) on P6₃/mmc SrCuAs(10-10)", "family": "junctions of semiconductors and insulators", "design": {"substrate": "SrCuAs", "film": "SrTiO3", "fit": 1}, "method": "One abrupt interface between two stoichiometric slabs in vacuum, at 0 K, with the film strained to the substrate. Indices are on the axes of each space group's standard setting. Each crystal was relaxed beforehand in r²SCAN+rVV10 in VASP. The learned potential PET-MAD ranked its faces and endings, and with D3 chose the arrangement, and but for magnetic metals and some other magnets set the film's thinning and inner displacements and each slab's far face, which DFT holds as they are. r²SCAN+rVV10 in our DFT code (PAW, 480 eV, dipole correction) relaxed up to 6 Å on each side of the interface, and the same atoms of each slab alone, for up to three pairs of endings. The values are those of the pair with the highest work of separation less the cost of its two cuts, which is the potential's less what the bare slabs gain in DFT. Band edges are those of the unstrained bulk crystals in HSE06, plus any spin–orbit shift from r²SCAN in VASP, lined up by the atoms' potentials in each slab's middle, and followed to the interface along any field there.", "check_against_measurements": {"summary": "The valence offsets were compared with published measurements on 103 pairs, whatever face was measured, and the conduction offsets on 40, many of them derived from measured gaps. They were 0.91 and 0.93 eV off (root mean square). Half of the valence offsets were within 0.38 eV, but 19 missed by over 1 eV, and the worst by 3.9 eV. Sorted afterwards, those with a face that is said to be made neutral by a partly filled plane, or with a warning of a field, did no better than predicting no change, and those with a gap of over 6 eV were about 1.2 eV off. The work and the dipole are unchecked. About a fifth of the library was added after this comparison: most of its magnets, ordered alloys and semimetals, every crystal of over 24 atoms, and those with Pr, Nd or a noble gas.", "properties": {"valence offset": {"bar": "missed, with a mean error in a change of 0.92 eV, against a bar of 0.35 and 1.76 for predicting no change", "least_change_taken_as_resolved": "0.95 eV"}, "conduction offset": {"bar": "missed, with a mean error in a change of 0.70 eV, against a bar of 0.35 and 1.42 for predicting no change", "least_change_taken_as_resolved": "0.95 eV"}}}, "warnings": ["Nothing tests how far the two crystals would react in time, or whether this interface could be grown. Other faces, endings or oxygen contents can give very different values."], "caution": "Some of these results are doubtful; see the notes after them.", "substrate": {"formula": "SrCuAs", "space_group": "P6_3/mmc", "lattice_lengths_A": [4.242, 4.242, 8.512], "face": "(10-10)", "cells_in_the_ending": 1, "outer_planes_before_relaxing": "Cu, As at 1.2 Å, Sr₂ at 2.4 Å", "on_the_relaxed_bare_face": "each element's outermost atom lies at a depth of 0.0 Å for Cu, 0.8 Å for As and 2.1 Å for Sr", "hse06_gap_eV": 0.52, "r2scan_rvv10_gap_without_spin_orbit_coupling_eV": 0.11, "spin_orbit_coupling_included": true, "bare_ionisation_energy_eV": 3.52, "bare_electron_affinity_eV": 3.0}, "film": {"formula": "SrTiO3", "space_group": "Pm-3m", "lattice_lengths_A": [3.902, 3.902, 3.902], "face": "(100)", "cells_in_the_ending": 1, "outer_planes_before_relaxing": "TiO₂, SrO at 2.0 Å", "on_the_relaxed_bare_face": "each element's outermost atom lies at a depth of 0.0 Å for O, 0.1 Å for Ti and 1.9 Å for Sr", "note": "The lattice lengths are the unstrained crystal's, and the bare levels the strained film's.", "hse06_gap_eV": 3.34, "r2scan_rvv10_gap_without_spin_orbit_coupling_eV": 2.27, "spin_orbit_coupling_included": true, "bare_ionisation_energy_eV": 7.15, "bare_electron_affinity_eV": 3.81}, "fit": "5 cells of SrTiO₃(100) on 2 of SrCuAs(10-10), with [02-1] along [1-210], in 72.2 Å² and 197 atoms; the film is strained by −2.4% and −2.8% in the plane and +1.9% along its normal", "values": {"valence_offset_eV": -3.4, "conduction_offset_eV": -0.59, "work_of_separation_J_per_m2": 0.8, "shortest_distance_across_A": 1.97, "interface_dipole_eV": 0.22, "alignment": "a broken gap (type III), with the lower conduction edge in SrTiO₃ and the higher valence edge in SrCuAs"}, "standard_errors": {"valence_offset_eV": 0.2, "conduction_offset_eV": 0.2, "interface_dipole_eV": 0.2}, "definitions": {"valence_offset_eV": "The film's valence edge less the substrate's.", "conduction_offset_eV": "The film's conduction edge less the substrate's.", "work_of_separation_J_per_m2": "The energy to part the interface into two relaxed slabs, with the film still strained.", "shortest_distance_across_A": "The shortest distance between an atom of the substrate and one of the film.", "interface_dipole_eV": "How far joining raises the film's levels against the substrate's, from where a common vacuum level puts them.", "standard_errors": "Rough allowances for tied endings, a field in a slab, charge in r²SCAN's bands or a semimetal's gap on the k-mesh. They aren't statistical, and leave out the method's own error."}, "search": ["the learned potential PET-MAD, with D3's dispersion, relaxed 32 placings of 2 pairs of endings, and has a work of separation of 0.98 J/m² for this one", "SrCuAs ends, before relaxing and in one cell of its face, in Cu, As at 1.2 Å, Sr₂ at 2.4 Å", "SrTiO₃ ends, before relaxing and in one cell of its face, in TiO₂, SrO at 2.0 Å"], "other_endings": ["in the same DFT with SrTiO₃ ending in SrO, TiO₂ at 2.0 Å, which ranks 0.08 J/m² behind: valence offset −2.64 eV, conduction offset +0.17 eV, dipole −1.66 eV and work of separation 0.71 J/m², with a bare ionisation energy of 4.50 eV for SrTiO₃ and O–Cu nearest across (its joined cell's furthest atom, of Cu, moved 0.42 Å; less sure, for a field in a slab and states deep in a bare slab's gap)"], "bonding": "shortest distance across 1.97 Å (O–Cu, the film's atom first); contacts within 1.17 times their covalent radii and 0.7 Å of both atoms' shortest: O–Cu 2.8 per nm² at 1.97–1.98 Å, Ti–Cu 2.8 per nm² at 2.64 Å, Ti–As 1.4 per nm² at 2.67 Å, O–Sr 2.8 per nm² at 2.68–2.70 Å, Ti–Sr 1.4 per nm² at 4.11 Å", "structure": {"cell_A": [[8.484, 0.0, 0.0], [0.0, 8.512, 0.0], [0.0, 0.0, 56.0]], "symbols": "Cu As Sr Sr Cu As Cu As Sr Sr Cu As Cu As Sr Sr Cu As Cu As Sr Sr Cu As Cu As Sr Sr Cu As Cu As Sr Sr As Cu Cu As Sr Sr Cu As Cu As Sr Sr Cu As Cu As Sr Sr Cu As Cu As Sr Sr Cu As Cu As Sr Sr Cu As Cu As Sr Sr As Cu Sr O Ti O O Sr O Ti O O Sr O Ti O O Sr O Ti O O Sr O Ti O O Sr O Ti O O Sr O Ti O O Sr O Ti O O Sr O Ti O O Sr O Ti O O Sr O Ti O O Sr O Ti O O Sr O Ti O O Sr O Ti O O Sr O Ti O O Sr O Ti O O Sr O Ti O O Sr O Ti O O Sr O Ti O O Sr O Ti O O Sr O Ti O O Sr O Ti O O Sr O Ti O O Sr O Ti O O Sr O Ti O O", "substrate_atoms": 72, "positions_from_the_learned_potential_A": [[2.12, 6.38, 7.08], [8.48, 6.38, 7.91], [2.12, 0.02, 9.18], [2.12, 4.23, 9.18], [4.24, 6.38, 10.35], [4.24, 2.13, 10.31], [2.12, 2.13, 11.57], [2.12, 6.38, 11.56], [0.0, 0.0, 12.79], [0.0, 4.26, 12.79], [2.12, 6.38, 14.02], [2.12, 2.13, 14.02], [0.0, 2.13, 15.24], [0.0, 6.38, 15.24], [2.12, 0.0, 16.47], [2.12, 4.26, 16.47], [4.24, 6.38, 17.69], [4.24, 2.13, 17.69], [2.12, 2.13, 18.92], [2.12, 6.38, 18.92], [0.0, 0.0, 20.14], [0.0, 4.26, 20.14], [2.12, 6.38, 21.37], [2.12, 2.13, 21.37], [0.0, 2.13, 22.59], [0.0, 6.38, 22.59], [2.14, 8.49, 23.83], [2.11, 4.27, 23.84], [4.25, 6.42, 25.08], [4.23, 2.14, 24.99], [2.11, 2.13, 26.19], [2.12, 6.37, 26.3], [0.04, 0.03, 27.31], [8.43, 4.59, 28.04], [2.11, 2.14, 28.57], [0.03, 1.85, 29.62], [6.36, 6.38, 7.08], [4.24, 6.38, 7.91], [6.37, 0.02, 9.18], [6.36, 4.23, 9.18], [8.48, 6.38, 10.35], [0.0, 2.13, 10.31], [6.36, 2.13, 11.57], [6.36, 6.38, 11.56], [4.24, 0.0, 12.79], [4.24, 4.26, 12.79], [6.36, 6.38, 14.02], [6.36, 2.13, 14.02], [4.24, 2.13, 15.24], [4.24, 6.38, 15.24], [6.36, 0.0, 16.47], [6.36, 4.26, 16.47], [8.48, 6.38, 17.69], [8.48, 2.13, 17.69], [6.36, 2.13, 18.92], [6.36, 6.38, 18.92], [4.24, 0.0, 20.14], [4.24, 4.26, 20.14], [6.36, 6.38, 21.37], [6.36, 2.13, 21.37], [4.24, 2.13, 22.59], [4.24, 6.38, 22.59], [6.35, 8.49, 23.83], [6.37, 4.27, 23.83], [8.48, 6.33, 25.09], [0.01, 2.11, 24.97], [6.37, 2.14, 26.09], [6.36, 6.37, 26.32], [4.29, 8.13, 28.0], [4.19, 4.22, 27.34], [6.4, 2.13, 28.41], [4.27, 2.17, 29.46], [7.27, 4.81, 48.75], [6.42, 2.25, 48.92], [6.42, 2.25, 46.98], [8.11, 3.1, 46.94], [5.57, 3.95, 46.94], [7.27, 4.81, 44.91], [6.42, 2.25, 44.95], [6.42, 2.25, 42.98], [8.11, 3.1, 42.98], [5.57, 3.95, 42.98], [7.27, 4.8, 40.99], [6.42, 2.25, 40.99], [6.42, 2.25, 39.0], [8.11, 3.1, 39.0], [5.57, 3.95, 39.0], [7.27, 4.8, 37.01], [6.42, 2.25, 37.01], [6.41, 2.25, 35.03], [8.13, 3.1, 35.03], [5.57, 3.98, 34.97], [7.2, 4.76, 33.05], [6.42, 2.23, 33.08], [6.38, 2.34, 31.05], [8.13, 3.08, 31.21], [5.52, 3.97, 31.1], [0.48, 1.4, 48.75], [8.11, 7.36, 48.92], [8.12, 7.36, 46.98], [1.33, 8.21, 46.94], [7.26, 0.55, 46.94], [0.48, 1.4, 44.91], [8.11, 7.36, 44.95], [8.11, 7.36, 42.98], [1.33, 8.21, 42.98], [7.27, 0.55, 42.98], [0.48, 1.4, 40.99], [8.11, 7.36, 40.99], [8.11, 7.36, 39.0], [1.33, 8.21, 39.0], [7.27, 0.55, 39.0], [0.48, 1.4, 37.01], [8.11, 7.36, 37.01], [8.12, 7.34, 35.11], [1.31, 8.22, 35.0], [7.25, 0.52, 35.0], [0.41, 1.4, 33.06], [8.15, 7.17, 33.01], [8.14, 7.27, 31.17], [1.44, 7.99, 31.13], [7.45, 0.47, 31.02], [3.88, 3.1, 48.75], [3.02, 0.55, 48.92], [3.03, 0.55, 46.98], [4.72, 1.4, 46.94], [2.17, 2.25, 46.94], [3.88, 3.1, 44.91], [3.02, 0.55, 44.95], [3.02, 0.55, 42.98], [4.72, 1.4, 42.98], [2.18, 2.25, 42.98], [3.87, 3.1, 40.99], [3.02, 0.55, 40.99], [3.02, 0.55, 39.0], [4.72, 1.4, 39.0], [2.18, 2.25, 39.0], [3.87, 3.1, 37.01], [3.02, 0.55, 37.01], [3.03, 0.54, 35.07], [4.71, 1.41, 35.04], [2.17, 2.25, 34.9], [3.9, 3.13, 33.03], [3.16, 0.29, 33.06], [2.94, 0.55, 31.22], [4.73, 1.34, 31.22], [2.17, 2.2, 31.53], [5.57, 8.21, 48.75], [4.72, 5.65, 48.92], [4.72, 5.66, 46.98], [6.42, 6.5, 46.94], [3.87, 7.36, 46.94], [5.57, 8.21, 44.91], [4.72, 5.65, 44.95], [4.72, 5.66, 42.98], [6.42, 6.51, 42.98], [3.87, 7.36, 42.98], [5.57, 8.21, 40.99], [4.72, 5.66, 40.99], [4.72, 5.66, 39.0], [6.42, 6.51, 39.0], [3.87, 7.36, 39.0], [5.57, 8.21, 37.01], [4.72, 5.66, 37.01], [4.72, 5.68, 35.11], [6.42, 6.5, 35.02], [3.85, 7.34, 35.14], [5.65, 8.28, 33.04], [4.67, 5.88, 32.99], [4.69, 5.8, 31.15], [6.47, 6.43, 30.99], [3.98, 7.35, 30.4], [2.18, 6.51, 48.75], [1.33, 3.95, 48.92], [1.33, 3.95, 46.98], [3.02, 4.8, 46.94], [0.48, 5.65, 46.94], [2.18, 6.51, 44.91], [1.33, 3.95, 44.95], [1.33, 3.95, 42.98], [3.02, 4.8, 42.98], [0.48, 5.66, 42.98], [2.18, 6.51, 40.99], [1.33, 3.95, 40.99], [1.33, 3.95, 39.0], [3.02, 4.8, 39.0], [0.48, 5.66, 39.0], [2.18, 6.51, 37.01], [1.33, 3.95, 37.01], [1.32, 3.96, 35.07], [3.04, 4.79, 34.99], [0.49, 5.66, 35.12], [2.18, 6.52, 33.17], [1.22, 4.2, 33.02], [1.36, 4.02, 31.16], [3.04, 4.81, 31.09], [0.46, 5.52, 30.41]], "relaxed_positions_A": [[2.12, 6.38, 7.08], [8.48, 6.38, 7.91], [2.12, 0.02, 9.18], [2.12, 4.23, 9.18], [4.24, 6.38, 10.35], [4.24, 2.13, 10.31], [2.12, 2.13, 11.57], [2.12, 6.38, 11.56], [0.0, 0.0, 12.79], [0.0, 4.26, 12.79], [2.12, 6.38, 14.02], [2.12, 2.13, 14.02], [0.0, 2.13, 15.24], [0.0, 6.38, 15.24], [2.12, 0.0, 16.47], [2.12, 4.26, 16.47], [4.24, 6.38, 17.69], [4.24, 2.13, 17.69], [2.12, 2.13, 18.92], [2.12, 6.38, 18.92], [0.0, 0.0, 20.14], [0.0, 4.26, 20.14], [2.12, 6.38, 21.37], [2.12, 2.13, 21.37], [0.0, 2.13, 22.59], [0.0, 6.38, 22.59], [2.14, 8.49, 23.83], [2.11, 4.28, 23.83], [4.25, 6.42, 25.07], [4.24, 2.12, 24.98], [2.13, 2.13, 26.14], [2.13, 6.39, 26.29], [0.03, 0.06, 27.32], [8.47, 4.62, 27.95], [2.14, 2.14, 28.5], [0.04, 2.09, 29.54], [6.36, 6.38, 7.08], [4.24, 6.38, 7.91], [6.37, 0.02, 9.18], [6.36, 4.23, 9.18], [8.48, 6.38, 10.35], [0.0, 2.13, 10.31], [6.36, 2.13, 11.57], [6.36, 6.38, 11.56], [4.24, 0.0, 12.79], [4.24, 4.26, 12.79], [6.36, 6.38, 14.02], [6.36, 2.13, 14.02], [4.24, 2.13, 15.24], [4.24, 6.38, 15.24], [6.36, 0.0, 16.47], [6.36, 4.26, 16.47], [8.48, 6.38, 17.69], [8.48, 2.13, 17.69], [6.36, 2.13, 18.92], [6.36, 6.38, 18.92], [4.24, 0.0, 20.14], [4.24, 4.26, 20.14], [6.36, 6.38, 21.37], [6.36, 2.13, 21.37], [4.24, 2.13, 22.59], [4.24, 6.38, 22.59], [6.36, 8.49, 23.83], [6.37, 4.28, 23.82], [8.49, 6.35, 25.07], [0.02, 2.14, 24.98], [6.37, 2.15, 26.07], [6.37, 6.39, 26.31], [4.27, 8.15, 27.95], [4.22, 4.22, 27.34], [6.39, 2.14, 28.4], [4.26, 2.13, 29.5], [7.26, 4.8, 48.79], [6.41, 2.24, 48.96], [6.41, 2.24, 47.02], [8.11, 3.09, 46.98], [5.56, 3.94, 46.98], [7.26, 4.8, 44.95], [6.41, 2.24, 44.98], [6.41, 2.24, 43.01], [8.11, 3.09, 43.01], [5.56, 3.94, 43.01], [7.26, 4.79, 41.03], [6.41, 2.24, 41.03], [6.41, 2.24, 39.04], [8.11, 3.09, 39.04], [5.56, 3.94, 39.04], [7.26, 4.79, 37.05], [6.41, 2.24, 37.05], [6.41, 2.24, 35.05], [8.12, 3.09, 35.07], [5.57, 3.97, 35.01], [7.19, 4.75, 33.05], [6.41, 2.21, 33.11], [6.38, 2.32, 31.06], [8.14, 3.02, 31.25], [5.54, 3.96, 31.14], [0.48, 1.39, 48.79], [8.11, 7.35, 48.96], [8.11, 7.35, 47.02], [1.32, 8.2, 46.98], [7.26, 0.54, 46.98], [0.48, 1.39, 44.95], [8.11, 7.35, 44.98], [8.11, 7.35, 43.01], [1.32, 8.2, 43.01], [7.26, 0.54, 43.01], [0.47, 1.39, 41.03], [8.11, 7.35, 41.03], [8.11, 7.35, 39.04], [1.32, 8.2, 39.04], [7.26, 0.54, 39.04], [0.47, 1.39, 37.05], [8.11, 7.35, 37.05], [8.11, 7.34, 35.13], [1.31, 8.21, 35.05], [7.25, 0.51, 35.03], [0.42, 1.38, 33.07], [8.16, 7.17, 33.05], [8.12, 7.28, 31.21], [1.41, 8.01, 31.19], [7.37, 0.44, 31.11], [3.87, 3.09, 48.79], [3.02, 0.54, 48.96], [3.02, 0.54, 47.02], [4.72, 1.39, 46.98], [2.17, 2.24, 46.98], [3.87, 3.09, 44.95], [3.02, 0.54, 44.98], [3.02, 0.54, 43.01], [4.72, 1.39, 43.01], [2.17, 2.24, 43.01], [3.87, 3.09, 41.03], [3.02, 0.54, 41.03], [3.02, 0.54, 39.04], [4.72, 1.39, 39.04], [2.17, 2.24, 39.04], [3.87, 3.09, 37.05], [3.02, 0.54, 37.05], [3.03, 0.54, 35.09], [4.7, 1.4, 35.09], [2.17, 2.24, 34.92], [3.89, 3.12, 33.05], [3.15, 0.29, 33.09], [2.94, 0.53, 31.23], [4.71, 1.36, 31.25], [2.16, 2.18, 31.53], [5.57, 8.2, 48.79], [4.71, 5.64, 48.96], [4.72, 5.65, 47.02], [6.41, 6.49, 46.98], [3.86, 7.35, 46.98], [5.57, 8.2, 44.95], [4.71, 5.64, 44.98], [4.72, 5.65, 43.01], [6.41, 6.5, 43.01], [3.87, 7.35, 43.01], [5.56, 8.2, 41.03], [4.72, 5.65, 41.03], [4.72, 5.65, 39.04], [6.41, 6.5, 39.04], [3.87, 7.35, 39.04], [5.56, 8.2, 37.05], [4.72, 5.65, 37.05], [4.71, 5.67, 35.13], [6.41, 6.49, 35.05], [3.85, 7.33, 35.18], [5.64, 8.25, 33.04], [4.64, 5.85, 33.03], [4.69, 5.77, 31.18], [6.46, 6.42, 31.12], [3.98, 7.36, 30.49], [2.17, 6.5, 48.79], [1.32, 3.94, 48.96], [1.32, 3.94, 47.02], [3.02, 4.79, 46.98], [0.47, 5.64, 46.98], [2.17, 6.5, 44.95], [1.32, 3.94, 44.98], [1.32, 3.94, 43.01], [3.02, 4.79, 43.01], [0.47, 5.65, 43.01], [2.17, 6.5, 41.03], [1.32, 3.94, 41.03], [1.32, 3.94, 39.04], [3.02, 4.79, 39.04], [0.47, 5.65, 39.04], [2.17, 6.5, 37.05], [1.32, 3.94, 37.05], [1.31, 3.95, 35.09], [3.04, 4.77, 35.04], [0.49, 5.65, 35.16], [2.17, 6.5, 33.19], [1.22, 4.19, 33.05], [1.35, 4.02, 31.18], [3.04, 4.8, 31.13], [0.44, 5.5, 30.47]], "largest_force_eV_per_A": 0.047}, "notes_on_the_results": {"warnings": ["The slab of SrCuAs carries a field, by which its levels are put 0.12 eV higher at the interface than in its middle. The values are less sure for that.", "The slab of SrTiO₃ carries a field, by which its levels are put 0.12 eV lower at the interface than in its middle. The values are less sure for that.", "In the slab of SrTiO₃, the elements' potentials have shifted from the bulk's by amounts that differ by 0.32 eV, and their mean places its edges.", "In r²SCAN's narrower gaps the two crystals' bands overlap, so charge that passes between them may make the offsets too small."]}, "run_times": ["structure search with the learned potential PET-MAD and D3 (197 atoms): 715 s on 16 vCPUs (AMD EPYC).", "r²SCAN+rVV10 potentials and edges of a bulk crystal in our DFT code, 2 runs (5 to 6 atoms): 4 to 8 s each on 16 vCPUs (AMD EPYC).", "HSE06 band edges of a bulk crystal in our DFT code, 2 runs (5 to 6 atoms): 5 to 10 s each on 16 vCPUs (AMD EPYC, Intel Xeon).", "r²SCAN+rVV10 relaxation of a slab in our DFT code, 5 runs (72 to 197 atoms): 70 to 1,067 s each on 16 vCPUs (AMD EPYC).", "r²SCAN+rVV10 single point of a slab in our DFT code, 2 runs (197 atoms): 350 s each on 60 vCPUs (Intel Xeon).", "r²SCAN+rVV10 single point of a slab in our DFT code, 3 runs (72 to 125 atoms): 100 to 171 s each on 16 vCPUs (AMD EPYC, Intel Xeon)."]}